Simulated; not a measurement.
{"material": "amorphous Si₄₈Y₄₁La₁₁ oxynitride with 17% N", "family": "silicate, aluminate and oxynitride glasses", "design": {"Al": 0, "Mg": 0, "Sr": 0, "La": 11, "Y": 41, "Sc": 0, "Ta": 0, "Ti": 0, "nitrogen": 17}, "nominal_atomic_percent": {"Si": 18.43, "Y": 15.75, "La": 4.22, "O": 51.12, "N": 10.47}, "method": "One small cell of this glass, which a learned potential quenched from the melt. r²SCAN in the DFT code relaxed the atoms without spin, in a cell whose volume the potential had set, and HSE06 was run on the result. A gap lies between a cell's highest filled and lowest empty levels at Γ, so tail and defect states count. The formation energy is from the elements' crystals and O₂ and N₂ molecules, with no correction. The quench is many orders of magnitude faster than any real melt's, and the glass has no hydrogen or pores, so a deposited film may be denser or lighter. This composition may crystallise, unmix or lose nitrogen when it is really melted.", "check_against_measurements": "None of these values has been checked against measurements.", "atoms_in_the_cell": {"La": 4, "N": 9, "O": 42, "Si": 15, "Y": 13}, "shows_crystalline_order": false, "formation_energy_ev_per_atom": -3.043, "r2scan_gap_ev": 3.647, "hse06_gap_ev": 4.557, "relaxation": {"converged": true, "steps": 8, "energy_change_ev": -0.134, "largest_force_left_ev_per_angstrom": 0.06}, "structure_from_the_learned_potential": {"cubic_cell_side_angstrom": 10.422, "positions_angstrom": {"La": [[5.205, 3.419, 2.585], [4.557, 6.812, 4.806], [1.325, 8.811, 6.596], [1.575, 4.577, 3.967]], "N": [[0.168, 0.172, 10.065], [1.375, 0.891, 7.436], [8.323, 7.835, 2.919], [2.687, 7.963, 0.283], [9.169, 8.27, 0.292], [0.3, 5.65, 7.155], [5.905, 5.699, 6.569], [5.696, 3.856, 8.611], [7.148, 0.9, 5.754]], "O": [[9.641, 1.314, 3.071], [0.553, 3.318, 1.323], [9.441, 4.682, 4.748], [10.015, 2.473, 8.989], [5.203, 1.238, 8.691], [2.778, 5.573, 5.858], [4.876, 7.677, 8.955], [6.617, 9.213, 1.185], [4.151, 10.196, 1.861], [3.091, 8.625, 5.172], [8.188, 10.076, 8.68], [9.998, 9.476, 4.485], [5.089, 1.583, 3.988], [7.747, 3.252, 2.552], [2.977, 3.641, 2.494], [1.951, 2.982, 5.852], [2.238, 1.82, 9.704], [7.082, 6.601, 0.914], [0.396, 6.891, 4.782], [1.407, 0.821, 4.698], [9.805, 1.917, 5.996], [4.765, 2.785, 0.395], [7.321, 2.118, 9.975], [5.954, 5.333, 3.594], [0.971, 5.489, 10.343], [10.238, 5.642, 2.351], [2.38, 6.575, 2.667], [7.631, 3.526, 6.66], [8.912, 4.643, 0.321], [5.668, 9.242, 3.764], [7.613, 6.65, 8.41], [1.299, 9.946, 2.541], [4.018, 5.6, 0.62], [4.385, 0.55, 6.21], [4.653, 7.613, 2.15], [6.462, 8.275, 6.42], [3.137, 9.44, 8.536], [10.247, 8.443, 8.353], [8.471, 6.862, 5.924], [5.165, 2.999, 6.129], [2.603, 4.315, 8.288], [2.443, 6.966, 8.047]], "Si": [[6.141, 4.094, 6.99], [5.329, 9.107, 2.168], [2.011, 5.49, 7.314], [0.964, 1.74, 6.057], [9.862, 5.95, 5.722], [10.382, 4.794, 0.976], [0.779, 1.353, 8.988], [7.832, 8.041, 1.298], [3.255, 7.912, 9.126], [7.103, 6.813, 6.875], [5.79, 2.484, 9.593], [3.356, 6.893, 1.402], [9.476, 9.407, 9.474], [5.595, 1.468, 5.535], [0.271, 0.24, 3.616]], "Y": [[2.608, 3.837, 0.256], [9.702, 6.432, 9.132], [5.382, 9.659, 7.854], [3.393, 2.343, 7.603], [5.878, 5.885, 9.662], [2.34, 10.185, 0.477], [3.523, 10.388, 4.074], [8.295, 1.688, 7.802], [9.052, 2.232, 0.896], [7.736, 9.132, 4.722], [0.219, 7.793, 2.765], [8.365, 2.677, 4.613], [7.935, 5.535, 2.73]]}}, "structure_relaxed_by_dft": {"cubic_cell_side_angstrom": 10.422, "positions_angstrom": {"La": [[5.22, 3.345, 2.577], [4.561, 6.807, 4.765], [1.284, 8.748, 6.553], [1.56, 4.566, 3.918]], "N": [[0.196, 0.141, 10.053], [1.361, 0.886, 7.435], [8.306, 7.845, 2.936], [2.67, 7.95, 0.29], [9.153, 8.267, 0.302], [0.323, 5.686, 7.117], [5.93, 5.676, 6.509], [5.703, 3.877, 8.605], [7.174, 0.872, 5.764]], "O": [[9.635, 1.322, 3.071], [0.544, 3.356, 1.346], [9.373, 4.727, 4.729], [10.027, 2.46, 9.009], [5.226, 1.24, 8.704], [2.782, 5.584, 5.825], [4.894, 7.685, 8.976], [6.612, 9.211, 1.202], [4.145, 10.178, 1.881], [3.042, 8.638, 5.124], [8.16, 10.098, 8.71], [9.991, 9.497, 4.499], [5.102, 1.541, 4.02], [7.74, 3.247, 2.555], [2.969, 3.607, 2.487], [2.013, 2.968, 5.841], [2.236, 1.818, 9.7], [7.078, 6.6, 0.938], [0.389, 6.909, 4.753], [1.4, 0.841, 4.688], [9.838, 1.995, 5.994], [4.733, 2.795, 0.362], [7.312, 2.147, 9.991], [5.89, 5.292, 3.536], [0.959, 5.497, 10.344], [10.218, 5.665, 2.332], [2.416, 6.532, 2.679], [7.653, 3.535, 6.67], [8.905, 4.644, 0.318], [5.664, 9.213, 3.776], [7.599, 6.653, 8.41], [1.274, 9.95, 2.538], [4.016, 5.603, 0.604], [4.415, 0.501, 6.244], [4.66, 7.606, 2.134], [6.441, 8.256, 6.429], [3.172, 9.458, 8.6], [10.198, 8.463, 8.327], [8.491, 6.908, 5.955], [5.198, 2.962, 6.151], [2.601, 4.314, 8.264], [2.481, 6.971, 8.038]], "Si": [[6.159, 4.085, 6.989], [5.325, 9.093, 2.182], [2.035, 5.497, 7.288], [0.988, 1.753, 6.062], [9.856, 5.974, 5.696], [10.366, 4.816, 0.967], [0.783, 1.339, 8.994], [7.823, 8.041, 1.31], [3.272, 7.918, 9.137], [7.097, 6.799, 6.874], [5.785, 2.506, 9.586], [3.362, 6.882, 1.404], [9.461, 9.411, 9.49], [5.612, 1.424, 5.562], [0.268, 0.249, 3.621]], "Y": [[2.6, 3.846, 0.246], [9.713, 6.444, 9.094], [5.493, 9.658, 7.932], [3.393, 2.314, 7.605], [5.887, 5.885, 9.695], [2.347, 10.173, 0.46], [3.503, 10.397, 4.078], [8.313, 1.728, 7.813], [9.03, 2.273, 0.915], [7.73, 9.131, 4.752], [0.189, 7.806, 2.744], [8.363, 2.675, 4.62], [7.907, 5.542, 2.761]]}}, "run_times": ["a learned potential's quench at 7 K/ps in LAMMPS, 4 melts to a run, 4 runs (401 atoms): 3,026 to 5,738 s each on 4 vCPUs (AMD EPYC, Intel Xeon).", "a learned potential's quench of 6 small cells in LAMMPS (81 atoms): 367 s on 4 vCPUs (AMD EPYC).", "r²SCAN relaxation, 6 runs (81 to 83 atoms): 29 to 76 s each on 16 vCPUs (AMD EPYC).", "r²SCAN single point, 6 runs (81 to 83 atoms): 6 to 9 s each on 16 vCPUs (AMD EPYC).", "HSE06 single point, 6 runs (81 to 83 atoms): 13 to 23 s each on 16 vCPUs (AMD EPYC, Intel Xeon)."]}